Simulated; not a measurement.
{"formula": "Ba(PF6)2", "space_group": "P1", "property": "Raman spectrum", "method": {"name": "harmonic modes at Γ, from force constants by displacements in r²SCAN+rVV10, and Born charges and Raman tensors by perturbation theory in r²SCAN, with Placzek's formula for a powder's areas at 532 nm and 300 K, off resonance", "program": "The DFT code, with our own scripts for the modes, their symmetries and their areas", "known_error": "In our tests on 40 insulators, half of 110 measured Raman lines were met within 1.4%, and nine in ten within 7%; the line of largest area was the one that is measured strongest in 8 of 10 crystals (whose spectra we took from memory), and no efficiency was set against a measured one."}, "notes": ["Strongest means of largest area. Widths aren't calculated, and a narrow line may stand taller.", "Only a few kinds of bond are examined in naming a mode's motion, so it may also stretch others.", "Stability away from Γ wasn't calculated.", "The remaining notes are on the crystal's structure and ground state.", "The gap of a halide in r²SCAN+rVV10 is typically 25 to 35% too narrow, by our tests."], "caution": "The crystal's structure or ground state is in some doubt; see the notes after the results.", "structure": {"cell": {"a": 4.882, "b": 5.206, "c": 9.242, "alpha": 76, "beta": 74.51, "gamma": 62.12}, "sites": [["Ba", "1a", 0, 0, 0], ["P", "1a", 0.4974, 0.545, 0.2657], ["P", "1a", 0.8795, 0.6899, 0.7357], ["F", "1a", 0.0377, 0.5253, 0.8971], ["F", "1a", 0.0714, 0.8837, 0.7053], ["F", "1a", 0.1601, 0.4382, 0.6507], ["F", "1a", 0.1211, 0.73, 0.2947], ["F", "1a", 0.4594, 0.4692, 0.1036], ["F", "1a", 0.4799, 0.2525, 0.3504], ["F", "1a", 0.5154, 0.848, 0.1559], ["F", "1a", 0.539, 0.6333, 0.4045], ["F", "1a", 0.5938, 0.9377, 0.8456], ["F", "1a", 0.6796, 0.4954, 0.7939], ["F", "1a", 0.7134, 0.8556, 0.5973], ["F", "1a", 0.8758, 0.3745, 0.2088]], "relaxed_in": "r²SCAN+rVV10", "starting_structure": "a guess, made by putting other elements into another crystal's structure, and relaxing or resizing it with learned potentials"}, "values": {"lines_allowed_by_symmetry": 42, "strongest_line_cm-1": 705, "strongest_line_percent_of_area": 47, "strongest_line_efficiency_1e-9_per_cm_per_sr": 25, "total_efficiency_1e-9_per_cm_per_sr": 52, "lines": [{"frequency_cm-1": 46, "symmetry": "A", "area_percent_of_strongest": null, "kinetic_energy_and_motion": "F 69%, Ba 21%"}, {"frequency_cm-1": 47, "symmetry": "A", "area_percent_of_strongest": null, "kinetic_energy_and_motion": "F 83%; shifts PF₆ groups"}, {"frequency_cm-1": 67, "symmetry": "A", "area_percent_of_strongest": 3, "kinetic_energy_and_motion": "F 80%; shifts PF₆ groups"}, {"frequency_cm-1": 88, "symmetry": "A", "area_percent_of_strongest": 5, "kinetic_energy_and_motion": "F 82%; turns PF₆ groups"}, {"frequency_cm-1": 92, "symmetry": "A", "area_percent_of_strongest": 3, "kinetic_energy_and_motion": "F 90%; turns PF₆ groups"}, {"frequency_cm-1": 93, "symmetry": "A", "area_percent_of_strongest": 2, "kinetic_energy_and_motion": "F 92%; turns PF₆ groups"}, {"frequency_cm-1": 99, "symmetry": "A", "area_percent_of_strongest": 2, "kinetic_energy_and_motion": "F 83%; turns PF₆ groups"}, {"frequency_cm-1": 103, "symmetry": "A", "area_percent_of_strongest": 3, "kinetic_energy_and_motion": "F 81%, Ba 17%; turns PF₆ groups"}, {"frequency_cm-1": 131, "symmetry": "A", "area_percent_of_strongest": 19, "kinetic_energy_and_motion": "F 75%, P 20%; shifts PF₆ groups"}, {"frequency_cm-1": 134, "symmetry": "A", "area_percent_of_strongest": 3, "kinetic_energy_and_motion": "F 70%, Ba 25%"}, {"frequency_cm-1": 141, "symmetry": "A", "area_percent_of_strongest": 2, "kinetic_energy_and_motion": "F 66%, Ba 30%"}, {"frequency_cm-1": 147, "symmetry": "A", "area_percent_of_strongest": "<1", "kinetic_energy_and_motion": "Ba 54%, F 41%"}, {"frequency_cm-1": 301, "symmetry": "A", "area_percent_of_strongest": "<1", "kinetic_energy_and_motion": "F 100%; bends PF₆ groups"}, {"frequency_cm-1": 303, "symmetry": "A", "area_percent_of_strongest": "<1", "kinetic_energy_and_motion": "F 100%; bends PF₆ groups"}, {"frequency_cm-1": 312, "symmetry": "A", "area_percent_of_strongest": "<1", "kinetic_energy_and_motion": "F 100%; bends PF₆ groups"}, {"frequency_cm-1": 314, "symmetry": "A", "area_percent_of_strongest": "<1", "kinetic_energy_and_motion": "F 100%; bends PF₆ groups"}, {"frequency_cm-1": 320, "symmetry": "A", "area_percent_of_strongest": "<1", "kinetic_energy_and_motion": "F 100%; bends PF₆ groups"}, {"frequency_cm-1": 324, "symmetry": "A", "area_percent_of_strongest": "<1", "kinetic_energy_and_motion": "F 100%; bends PF₆ groups"}, {"frequency_cm-1": 449, "symmetry": "A", "area_percent_of_strongest": 5, "kinetic_energy_and_motion": "F 92%; stretches P–F antisymmetrically"}, {"frequency_cm-1": 456, "symmetry": "A", "area_percent_of_strongest": 2, "kinetic_energy_and_motion": "F 97%; bends PF₆ groups"}, {"frequency_cm-1": 459, "symmetry": "A", "area_percent_of_strongest": 4, "kinetic_energy_and_motion": "F 97%; bends PF₆ groups"}, {"frequency_cm-1": 467, "symmetry": "A", "area_percent_of_strongest": 6, "kinetic_energy_and_motion": "F 93%; stretches P–F antisymmetrically"}, {"frequency_cm-1": 470, "symmetry": "A", "area_percent_of_strongest": 8, "kinetic_energy_and_motion": "F 100%; bends PF₆ groups"}, {"frequency_cm-1": 473, "symmetry": "A", "area_percent_of_strongest": 6, "kinetic_energy_and_motion": "F 98%; bends PF₆ groups"}, {"frequency_cm-1": 474, "symmetry": "A", "area_percent_of_strongest": 7, "kinetic_energy_and_motion": "F 99%; bends PF₆ groups"}, {"frequency_cm-1": 477, "symmetry": "A", "area_percent_of_strongest": 7, "kinetic_energy_and_motion": "F 98%; bends PF₆ groups"}, {"frequency_cm-1": 517, "symmetry": "A", "area_percent_of_strongest": 3, "kinetic_energy_and_motion": "F 87%; stretches P–F antisymmetrically"}, {"frequency_cm-1": 524, "symmetry": "A", "area_percent_of_strongest": 2, "kinetic_energy_and_motion": "F 93%; stretches P–F antisymmetrically"}, {"frequency_cm-1": 533, "symmetry": "A", "area_percent_of_strongest": "<1", "kinetic_energy_and_motion": "F 81%, P 19%; bends PF₆ groups"}, {"frequency_cm-1": 537, "symmetry": "A", "area_percent_of_strongest": "<1", "kinetic_energy_and_motion": "F 83%, P 17%; bends PF₆ groups"}, {"frequency_cm-1": 541, "symmetry": "A", "area_percent_of_strongest": "<1", "kinetic_energy_and_motion": "F 83%, P 17%; bends PF₆ groups"}, {"frequency_cm-1": 550, "symmetry": "A", "area_percent_of_strongest": "<1", "kinetic_energy_and_motion": "F 85%, P 15%; bends PF₆ groups"}, {"frequency_cm-1": 550, "symmetry": "A", "area_percent_of_strongest": "<1", "kinetic_energy_and_motion": "F 83%, P 17%; bends PF₆ groups"}, {"frequency_cm-1": 559, "symmetry": "A", "area_percent_of_strongest": 1, "kinetic_energy_and_motion": "F 84%, P 16%; bends PF₆ groups"}, {"frequency_cm-1": 679, "symmetry": "A", "area_percent_of_strongest": "<1", "kinetic_energy_and_motion": "F 88%; stretches P–F"}, {"frequency_cm-1": 705, "symmetry": "A", "area_percent_of_strongest": 100, "kinetic_energy_and_motion": "F 93%; stretches P–F"}, {"frequency_cm-1": 803, "symmetry": "A", "area_percent_of_strongest": "<1", "kinetic_energy_and_motion": "P 56%, F 44%; stretches P–F antisymmetrically"}, {"frequency_cm-1": 806, "symmetry": "A", "area_percent_of_strongest": "<1", "kinetic_energy_and_motion": "P 57%, F 43%; stretches P–F antisymmetrically"}, {"frequency_cm-1": 859, "symmetry": "A", "area_percent_of_strongest": "<1", "kinetic_energy_and_motion": "F 57%, P 43%; stretches P–F antisymmetrically"}, {"frequency_cm-1": 878, "symmetry": "A", "area_percent_of_strongest": 2, "kinetic_energy_and_motion": "F 50%, P 50%; stretches P–F antisymmetrically"}, {"frequency_cm-1": 896, "symmetry": "A", "area_percent_of_strongest": "<1", "kinetic_energy_and_motion": "F 54%, P 46%; stretches P–F antisymmetrically"}, {"frequency_cm-1": 948, "symmetry": "A", "area_percent_of_strongest": 10, "kinetic_energy_and_motion": "P 52%, F 48%; stretches P–F antisymmetrically"}], "optical_modes_by_where_symmetry_allows_them": {"Raman and infrared": "42A"}, "mean_electronic_permittivity": 1.95}, "ground_state": {"method": "r²SCAN+rVV10", "program": "dft", "energy_above_hull_meV_per_atom": 0, "magnetic_order": "none"}, "notes_on_the_results": {"notes": ["Its lines under 50 cm⁻¹ aren't counted among the strongest, in the shares or in the efficiencies. They lie close to the laser's own line, and their areas go nearly as the inverse square of an unsure frequency. As calculated, and in percent of the strongest line above 50 cm⁻¹, those areas are 4 at 46 and 4 at 47 cm⁻¹.", "In the vibration at 705 cm⁻¹, with the largest move of an atom taken as 0.1 Å, the first-order changes of length include +0.03 to +0.12 Å for P–F (1.55 to 1.71 Å long, and changing most at 1.68) and −0.06 to −0.01 Å for Ba–F (2.75 to 2.93 Å long, and changing most at 2.77).", "For the three strongest lines above 50 cm⁻¹, the sites with at least 15% of the kinetic energy are: none in the A line at 705 cm⁻¹; none in the A line at 131 cm⁻¹; P2 (29%), P1 (24%), F11 (22%) and F8 (17%) in the A line at 948 cm⁻¹. An element's sites are numbered in the structure's order.", "Polar modes are given at their transverse frequencies, with only the Raman area that is scattered within about 15 cm⁻¹ of those. Their longitudinal and oblique waves scatter at other frequencies, up to 961 cm⁻¹, and are left out of the lines, the total and the shares.", "The remaining notes are on the crystal's structure and ground state.", "Learned potentials relaxed some other structures of this formula and put them higher, and DFT didn't calculate them, so one may still be lower."]}, "run_times": {"this_property": ["r²SCAN+rVV10 finite-difference Γ-point phonons with their ground state (15 atoms, 60 k-points): 99 s on 16 vCPUs (AMD EPYC).", "r²SCAN DFPT permittivity and Born charges with their ground state (15 atoms, 60 k-points, further k-points of its own for the field's response): 20 s on 16 vCPUs (Intel Xeon).", "r²SCAN DFPT Raman tensors and χ⁽²⁾ with their ground state (15 atoms, 24 k-points, 48-point k-mesh for the density and further k-points of its own for the field's response): 58 s on 16 vCPUs (Intel Xeon).", "Together these used 47 vCPU-minutes."]}}